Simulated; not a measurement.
{"formula": "Ti10Sn6Sb", "space_group": "P-31m", "property": "orbital make-up of the electronic states", "method": {"name": "r²SCAN, with Löwdin's projections of the states", "program": "our DFT code", "known_error": "In our tests on 61 crystals, our DFT code and VASP agreed within 0.05 eV on a centre and 1 point on a share nine times in ten, but another choice of orbitals often changes a share by 10 to 60% of itself, and typically moves a centre by 0.1 eV, or by 0.3 for an early metal's d and 0.7 for a metal's p."}, "notes": ["Our DFT code projects the states on free atoms' orbitals, made orthogonal by Löwdin's method, and our own script averages over energy, so counts and shares are approximate.", "A shell's centre is the mean energy of the middle 80% of its filled states, over all its element's atoms, and its marks are the means around their 10% and 90% points. Its count includes its share of the bonds, so a formally empty shell has one too.", "Energies are from the Fermi level, and states are counted down to −17 eV. A shell may have gaps between its marks, so its centre is a mean and needn't be a level. Weight in a distant band can pull a mark far out, and the centre too.", "Densities of states are of both spins, and are converged to about 5%, except beside narrow peaks and in dips. Those at the Fermi level are averaged over about 0.1 eV, so beside a steep edge they take in its tail.", "The rest of the states lies in shells that aren't named, such as most elements' outer s, or in no orbital, as between the atoms. Most metals' empty p shells aren't projected on, so their neighbours' counts and shares take in part of that weight.", "These states are calculated without spin–orbit coupling, which would split Sb 5p and Sn 5p."], "caution": "The crystal's structure or ground state is in some doubt; see the notes after the results.", "structure": {"cell": {"a": 8.189, "c": 5.589}, "sites": [["Ti", "2c", "1/3", "2/3", 0], ["Ti", "2d", "1/3", "2/3", 0.5], ["Ti", "6k", 0.2668, 0, 0.2736], ["Sn", "6k", 0.3893, 0, 0.7558], ["Sb", "1a", 0, 0, 0]], "relaxed_in": "r²SCAN", "starting_structure": "a guess, made by putting other elements into another crystal's structure, and relaxing or resizing it with learned potentials"}, "values": {"filled_shells": {"Ti 3d": {"electrons_per_atom": 3.0, "centre_eV": -1.37, "lower_mark_eV": -4.3, "upper_mark_eV": -0.3}, "Sn 5s": {"electrons_per_atom": 1.4, "centre_eV": -7.94, "lower_mark_eV": -9.4, "upper_mark_eV": -4.8}, "Sn 5p": {"electrons_per_atom": 3.1, "centre_eV": -2.89, "lower_mark_eV": -5.6, "upper_mark_eV": -1.2}, "Sb 5s": {"electrons_per_atom": 1.5, "centre_eV": -10.31, "lower_mark_eV": -11.1, "upper_mark_eV": -6.3}, "Sb 5p": {"electrons_per_atom": 3.6, "centre_eV": -3.62, "lower_mark_eV": -6.1, "upper_mark_eV": -1.4}}, "states_at_the_fermi_level_per_eV_per_atom": 0.56, "mean_states_per_eV_per_atom_in_ranges_from_the_fermi_level": {"−1.5 to 0 eV": 0.92, "−0.3 to 0 eV": 0.74, "0 to 0.3 eV": 0.55, "0 to 1.5 eV": 1.0}, "shares_at_the_fermi_level_percent": {"Ti 3d": 91, "Sn 5p": 4, "Sb 5p": 1, "the rest": 5}, "states_at_the_fermi_level_per_eV_per_atom_of_its_element": {"Ti 3d": 0.87, "Sn 5s": 0.003, "Sn 5p": 0.059, "Sb 5s": 0.001, "Sb 5p": 0.056}}, "ground_state": {"method": "r²SCAN", "program": "our DFT code", "energy_above_hull_meV_per_atom": 0, "magnetic_order": "antiferromagnetic"}, "notes_on_the_results": {"notes": ["Within 1.5 eV of the Fermi level the density of states, per eV and atom and averaged over about 0.1 eV, is highest (2.07) at +1.40 eV. Within 1.5 eV of the Fermi level it is lowest (0.49) at +0.10 eV.", "The remaining notes are on the crystal's structure and ground state.", "Only some starts reach its moments, and DFT often gives such a metal moments that the real one lacks, so this one's may not be real."]}, "run_times": {"this_property": ["Our DFT code, r²SCAN single point with density of states (34 atoms, 100 k-points, 600-point k-mesh for the density of states, spin-polarised): 3.9 min on 16 vCPUs (AMD EPYC)."]}}